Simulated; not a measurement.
{"material": "Pm-3n V₃Si(100) on P4₂/mnm NiF₂(100)", "family": "metals on semiconductors and insulators", "design": {"substrate": "NiF2", "film": "V3Si", "fit": 1}, "method": "One abrupt interface between two stoichiometric slabs in vacuum, at 0 K, with the film strained to the substrate. Indices are on the axes of each space group's standard setting. Each crystal was relaxed beforehand in r²SCAN+rVV10 in VASP. The learned potential PET-MAD ranked its faces and endings, and with D3 chose the arrangement, and but for magnetic metals and some other magnets set the film's thinning and inner displacements and each slab's far face, which DFT holds as they are. r²SCAN+rVV10 in our DFT code (PAW, 480 eV, dipole correction) relaxed up to 6 Å on each side of the interface, and the same atoms of each slab alone, for up to three pairs of endings. The values are those of the pair with the highest work of separation less the cost of its two cuts, which is the potential's less what the bare slabs gain in DFT. Band edges are those of the unstrained bulk crystals in HSE06, plus any spin–orbit shift from r²SCAN in VASP, lined up by the atoms' potentials in each slab's middle, and followed to the interface along any field there.", "check_against_measurements": {"summary": "The barriers were compared with published measurements on 249 pairs, whatever face was measured and with a pair's two barriers related by its measured gap, and were 0.45 eV off for electrons and 0.53 for holes (root mean square), with the largest misses on wide gaps. Their differences between two substrates under one metal beat predicting none, though for electrons only narrowly without the gaps of over 5 eV, but those between two metals on one substrate didn't: they were 0.44 eV off against 0.38, though 70% of those measured at 0.2 eV or more had the right sign. The works were compared with those of 62 pairs, mostly from liquid drops on ceramics or glass and then raised by 28% (the median by which the solid metals' calculated surface energies exceed their liquids' measured surface tensions), and were 0.76 J/m² too high on average, most of all on nitrides, SiC and diamond, and their differences were worse than predicting none (1.04 against 0.54 J/m²). The dipole is unchecked. Where two metals' barriers were calculated to differ by 0.65 eV or more, the measured difference was typically a third of that, so a ranking of metals is the calculation's, and may not hold in real contacts. The 25 electron barriers that were calculated at 0.6 eV or less, with 1.5 eV or more for holes, were 0.5 eV too low on average. About a fifth of the library was added after this comparison: most of its magnets, ordered alloys and semimetals, every crystal of over 24 atoms, and those with Pr, Nd or a noble gas. Eleven electron barriers with those metals, seven of them Cr's, were then 0.77 eV off, or 0.43 without Cr on BN, which was 2.2 eV too low. Three more were stopped unfinished.", "properties": {"electron barrier": {"bar": "missed, with an error in a change of substrate of 0.63 eV, against a bar of 0.40 and 1.31 for predicting no change", "least_change_taken_as_resolved": "0.65 eV"}, "hole barrier": {"bar": "missed, with an error in a change of substrate of 0.80 eV, against a bar of 0.40 and 1.71 for predicting no change", "least_change_taken_as_resolved": "0.8 eV"}}, "failed": {"a barrier's change between two metals on one substrate": "an error of 0.44 eV, against a bar of 0.40 and 0.38 for predicting no change", "work of separation": "an error in a change of 1.04 J/m², against a bar of 0.45 and 0.54 for predicting no change"}}, "known_limit": "Against measurements of liquid metals on crystals with a gap, this method's works of separation did worse than predicting no change. They are those of ideal, clean faces, and can be many times the measured ones, above all on diamond, SiC and nitrides.", "warnings": ["HSE06 can miss a magnet's gap by over 1 eV. It makes those of iron(III)'s and chromium(III)'s oxides too wide, and those of manganese(II)'s compounds too narrow.", "V₃Si is taken to have no magnetic order, and so has no spin here, whether or not r²SCAN would give it a moment.", "Nothing tests how far the two crystals would react in time, or whether this interface could be grown. Other faces, endings or oxygen contents can give very different values."], "substrate": {"formula": "NiF2", "space_group": "P4_2/mnm", "lattice_lengths_A": [4.618, 4.618, 3.058], "face": "(100)", "cells_in_the_ending": 1, "outer_planes_before_relaxing": "F, Ni at 0.9 Å, F at 1.8 Å, F at 2.3 Å", "on_the_relaxed_bare_face": "each element's outermost atom lies at a depth of 0.0 Å for F and 0.9 Å for Ni", "space_group_note": "The group is that without the spins. The cell was relaxed in a magnetic order of lower symmetry.", "hse06_gap_eV": 5.99, "r2scan_rvv10_gap_without_spin_orbit_coupling_eV": 3.04, "spin_orbit_coupling_included": false, "bare_ionisation_energy_eV": 9.46, "bare_electron_affinity_eV": 3.47}, "film": {"formula": "V3Si", "space_group": "Pm-3n", "lattice_lengths_A": [4.673, 4.673, 4.673], "face": "(100)", "cells_in_the_ending": 1, "outer_planes_before_relaxing": "V, V₂Si at 1.2 Å, V at 2.3 Å", "on_the_relaxed_bare_face": "each element's outermost atom lies at a depth of 0.0 Å for V and 1.1 Å for Si", "note": "The lattice lengths are the unstrained crystal's, and the bare levels the strained film's.", "bare_work_function_eV": 3.7}, "fit": "2 cells of V₃Si(100) on 3 of NiF₂(100), with [010] along [010], in 42.4 Å² and 112 atoms; the film is strained by −1.2% and −1.9% in the plane and +1.3% along its normal", "values": {"electron_barrier_eV": 2.11, "hole_barrier_eV": 3.88, "work_of_separation_J_per_m2": 2.14, "shortest_distance_across_A": 1.94, "interface_dipole_eV": -1.87}, "standard_errors": {}, "definitions": {"electron_barrier_eV": "The substrate's conduction edge less the Fermi level.", "hole_barrier_eV": "The Fermi level less the substrate's valence edge.", "work_of_separation_J_per_m2": "The energy to part the interface into two relaxed slabs, with the film still strained.", "shortest_distance_across_A": "The shortest distance between an atom of the substrate and one of the film.", "interface_dipole_eV": "How far joining raises the film's levels against the substrate's, from where a common vacuum level puts them."}, "search": ["the learned potential PET-MAD, with D3's dispersion, relaxed 32 placings of 2 pairs of endings, and has a work of separation of 1.05 J/m² for this one", "NiF₂ ends, before relaxing and in one cell of its face, in F, Ni at 0.9 Å, F at 1.8 Å, F at 2.3 Å", "V₃Si ends, before relaxing and in one cell of its face, in V, V₂Si at 1.2 Å, V at 2.3 Å", "the potential has no spin, and was given Mg in place of Ni"], "other_endings": ["in the same DFT with V₃Si ending in V₂Si, V at 1.2 Å, V₂Si at 2.3 Å, which ranks 0.08 J/m² behind: electron barrier 2.41 eV, hole barrier 3.58 eV, dipole −1.52 eV and work of separation 2.02 J/m², with a bare work function of 4.36 eV for V₃Si and V–F nearest across (its joined cell's furthest atom, of F, moved 0.55 Å)"], "bonding": "shortest distance across 1.94 Å (V–F, the film's atom first); contacts within 1.17 times their covalent radii and 0.7 Å of both atoms' shortest: V–F 11.8 per nm² at 1.94–2.30 Å, V–Ni 2.4 per nm² at 3.02 Å", "magnetism": ["bulk NiF₂ is antiferromagnetic, with 1.7 µB on Ni, which came lowest from 7 collinear starts in VASP's r²SCAN before it was relaxed, by 14 meV for each magnetic atom; longer and non-collinear orders weren't tried, and the real crystal's may differ", "in our DFT code's spheres, which differ from VASP's, its magnetic atoms nearest the interface have 1.4 to 1.5 µB on Ni, against 1.7 µB on Ni at the bare face; inside the slab they have 1.7 µB on Ni", "NiF₂'s cells are counted as magnetic ones, and its slab's moments needn't cancel", "with spins started as in the bulk, the joined cell has 0.0 µB, and its parts 0.0"], "moments_of_the_structures_atoms_bohr_magnetons": [-0.09, -1.67, -0.02, 0.02, 1.69, 0.04, -0.04, -1.7, -0.04, 0.04, 1.7, 0.04, -0.04, -1.7, -0.03, 0.03, 1.7, 0.03, -0.03, -1.7, -0.06, 0.03, 1.41, 0.07, -0.09, -1.67, -0.02, 0.02, 1.69, 0.04, -0.04, -1.7, -0.04, 0.04, 1.7, 0.04, -0.04, -1.7, -0.03, 0.03, 1.7, 0.03, -0.03, -1.7, -0.06, 0.04, 1.41, 0.07, -0.09, -1.67, -0.02, 0.02, 1.69, 0.04, -0.04, -1.7, -0.04, 0.04, 1.7, 0.04, -0.04, -1.7, -0.03, 0.03, 1.7, 0.03, -0.04, -1.7, -0.06, 0.04, 1.48, 0.07, -0.57, -0.58, 0.01, 0.35, 0.04, 0.04, 0.0, -0.19, -0.03, 0.08, 0.0, 0.14, 0.03, 0.0, 0.0, -0.32, 0.66, -0.41, -0.0, 1.48, -0.61, -0.58, 0.01, 0.35, 0.04, 0.04, 0.0, -0.19, 0.02, 0.06, 0.0, 0.14, 0.0, 0.03, 0.0, -0.32, 0.38, -0.57, -0.0, 1.48], "structure": {"cell_A": [[0.0, 4.618, 0.0], [-9.173, 0.0, 0.0], [0.0, 0.0, 43.2]], "symbols": "F Ni F F Ni F F Ni F F Ni F F Ni F F Ni F F Ni F F Ni F F Ni F F Ni F F Ni F F Ni F F Ni F F Ni F F Ni F F Ni F F Ni F F Ni F F Ni F F Ni F F Ni F F Ni F F Ni F F Ni F V V Si V V V Si V V V Si V V V Si V V V Si V V V Si V V V Si V V V Si V V V Si V V V Si V", "substrate_atoms": 72, "positions_from_the_learned_potential_A": [[-6.12, 1.66, 6.76], [-4.59, 2.25, 7.73], [-6.12, 3.32, 8.58], [-4.59, 0.94, 9.18], [-6.12, 0.0, 10.06], [-4.59, 3.7, 10.94], [-6.12, 1.39, 11.45], [-4.59, 2.31, 12.34], [-6.12, 3.22, 13.25], [-4.59, 0.91, 13.74], [-6.12, 4.62, 14.65], [-4.59, 3.71, 15.56], [-6.12, 1.4, 16.05], [-4.59, 2.31, 16.96], [-6.12, 3.22, 17.87], [-4.59, 0.91, 18.36], [-6.12, 0.0, 19.27], [-4.59, 3.69, 20.14], [-6.13, 1.33, 20.74], [-4.58, 2.3, 21.5], [-6.05, 3.29, 22.37], [-4.59, 1.04, 23.08], [-6.09, 4.6, 23.81], [-4.58, 3.74, 24.76], [-3.06, 1.66, 6.76], [-1.53, 2.25, 7.73], [-3.06, 3.32, 8.58], [-1.53, 0.94, 9.18], [-3.06, 0.0, 10.06], [-1.53, 3.7, 10.94], [-3.06, 1.39, 11.45], [-1.53, 2.31, 12.34], [-3.06, 3.22, 13.25], [-1.53, 0.91, 13.74], [-3.06, 4.62, 14.65], [-1.53, 3.71, 15.56], [-3.06, 1.4, 16.05], [-1.53, 2.31, 16.96], [-3.06, 3.22, 17.87], [-1.53, 0.91, 18.36], [-3.06, 0.0, 19.27], [-1.53, 3.69, 20.17], [-3.04, 1.33, 20.74], [-1.52, 2.33, 21.57], [-3.12, 3.29, 22.37], [-1.53, 1.02, 23.15], [-3.08, 4.6, 23.81], [-1.6, 3.43, 24.37], [-0.0, 1.66, 6.76], [-7.65, 2.25, 7.73], [-0.0, 3.32, 8.58], [-7.65, 0.94, 9.18], [-0.0, 0.0, 10.06], [-7.65, 3.7, 10.94], [-9.17, 1.39, 11.45], [-7.64, 2.31, 12.34], [0.0, 3.22, 13.25], [-7.64, 0.91, 13.74], [0.0, 4.62, 14.65], [-7.64, 3.71, 15.56], [0.0, 1.4, 16.05], [-7.64, 2.31, 16.96], [0.0, 3.22, 17.87], [-7.64, 0.91, 18.36], [0.0, 0.0, 19.27], [-7.64, 3.69, 20.16], [-9.17, 1.35, 20.75], [-7.65, 2.33, 21.57], [-9.17, 3.33, 22.4], [-7.64, 1.02, 23.14], [-9.17, 4.59, 23.96], [-7.57, 3.43, 24.36], [-4.59, 3.45, 36.42], [-4.59, 1.39, 36.42], [-2.3, 0.11, 36.44], [-2.29, 2.42, 35.43], [-3.44, 0.11, 34.15], [-1.14, 0.11, 34.15], [-4.59, 2.42, 34.13], [-2.29, 2.42, 33.01], [-4.59, 3.56, 31.82], [-4.59, 1.28, 31.82], [-2.29, 0.11, 31.82], [-2.31, 2.42, 30.65], [-3.44, 0.12, 29.46], [-1.16, 0.11, 29.49], [-4.59, 2.43, 29.48], [-2.32, 2.44, 28.23], [-4.59, 3.47, 26.89], [-4.59, 1.31, 27.2], [-2.3, 0.13, 27.14], [-1.99, 2.39, 25.99], [-0.0, 3.45, 36.42], [-0.0, 1.39, 36.42], [-6.88, 0.11, 36.44], [-6.88, 2.42, 35.43], [-8.03, 0.11, 34.15], [-5.73, 0.11, 34.15], [-0.0, 2.42, 34.13], [-6.88, 2.42, 33.01], [-0.0, 3.56, 31.82], [-0.0, 1.28, 31.82], [-6.88, 0.11, 31.82], [-6.87, 2.42, 30.65], [-8.01, 0.11, 29.49], [-5.74, 0.12, 29.46], [-0.0, 2.41, 29.51], [-6.85, 2.44, 28.23], [-0.0, 3.56, 27.29], [-0.0, 1.31, 27.13], [-6.88, 0.13, 27.15], [-7.19, 2.39, 25.99]], "relaxed_positions_A": [[-6.12, 1.66, 6.76], [-4.59, 2.25, 7.73], [-6.12, 3.32, 8.58], [-4.59, 0.94, 9.18], [-6.12, 0.0, 10.06], [-4.59, 3.7, 10.94], [-6.12, 1.39, 11.45], [-4.59, 2.31, 12.34], [-6.12, 3.22, 13.25], [-4.59, 0.91, 13.74], [-6.12, 4.62, 14.65], [-4.59, 3.71, 15.56], [-6.12, 1.4, 16.05], [-4.59, 2.31, 16.96], [-6.12, 3.22, 17.87], [-4.59, 0.91, 18.36], [-6.12, 0.0, 19.27], [-4.59, 3.65, 20.11], [-6.14, 1.34, 20.78], [-4.59, 2.34, 21.6], [-6.08, 3.38, 22.39], [-4.59, 1.12, 23.22], [-6.04, 4.7, 24.07], [-4.59, 3.48, 24.78], [-3.06, 1.66, 6.76], [-1.53, 2.25, 7.73], [-3.06, 3.32, 8.58], [-1.53, 0.94, 9.18], [-3.06, 0.0, 10.06], [-1.53, 3.7, 10.94], [-3.06, 1.39, 11.45], [-1.53, 2.31, 12.34], [-3.06, 3.22, 13.25], [-1.53, 0.91, 13.74], [-3.06, 4.62, 14.65], [-1.53, 3.71, 15.56], [-3.06, 1.4, 16.05], [-1.53, 2.31, 16.96], [-3.06, 3.22, 17.87], [-1.53, 0.91, 18.36], [-3.06, 0.0, 19.27], [-1.53, 3.66, 20.11], [-3.03, 1.34, 20.78], [-1.53, 2.4, 21.63], [-3.09, 3.38, 22.39], [-1.59, 1.24, 23.39], [-3.13, 4.7, 24.07], [-1.51, 3.55, 24.39], [-0.0, 1.66, 6.76], [-7.65, 2.25, 7.73], [-0.0, 3.32, 8.58], [-7.65, 0.94, 9.18], [-0.0, 0.0, 10.06], [-7.65, 3.7, 10.94], [-9.17, 1.39, 11.45], [-7.64, 2.31, 12.34], [0.0, 3.22, 13.25], [-7.64, 0.91, 13.74], [0.0, 4.62, 14.65], [-7.64, 3.71, 15.56], [0.0, 1.4, 16.05], [-7.64, 2.31, 16.96], [0.0, 3.22, 17.87], [-7.64, 0.91, 18.36], [0.0, 0.0, 19.27], [-7.64, 3.66, 20.11], [-9.17, 1.35, 20.82], [-7.64, 2.4, 21.63], [-9.17, 3.45, 22.35], [-7.58, 1.24, 23.39], [-9.17, 4.79, 24.09], [-7.66, 3.55, 24.39], [-4.59, 3.3, 36.22], [-4.59, 1.23, 36.22], [-2.29, -0.04, 36.24], [-2.29, 2.27, 35.23], [-3.44, -0.04, 33.95], [-1.14, -0.04, 33.95], [-4.59, 2.27, 33.92], [-2.29, 2.27, 32.81], [-4.59, 3.41, 31.62], [-4.59, 1.13, 31.62], [-2.29, -0.04, 31.62], [-2.31, 2.27, 30.42], [-3.43, -0.05, 29.25], [-1.16, -0.05, 29.27], [-4.59, 2.26, 29.24], [-2.31, 2.26, 27.96], [-4.59, 3.31, 26.82], [-4.59, 1.09, 26.9], [-2.29, -0.06, 26.99], [-1.99, 2.04, 25.51], [-0.0, 3.3, 36.22], [-0.0, 1.23, 36.22], [-6.88, -0.04, 36.24], [-6.88, 2.27, 35.23], [-8.03, -0.04, 33.95], [-5.73, -0.04, 33.95], [-0.0, 2.27, 33.92], [-6.88, 2.27, 32.81], [-0.0, 3.41, 31.62], [-0.0, 1.13, 31.62], [-6.88, -0.04, 31.62], [-6.87, 2.27, 30.42], [-8.01, -0.05, 29.27], [-5.74, -0.05, 29.25], [-0.0, 2.25, 29.29], [-6.86, 2.26, 27.96], [-0.0, 3.37, 27.02], [-0.0, 1.1, 26.96], [-6.88, -0.06, 26.99], [-7.19, 2.04, 25.51]], "largest_force_eV_per_A": 0.067}, "run_times": ["structure search with the learned potential PET-MAD and D3 (112 atoms): 270 s on 16 vCPUs (AMD EPYC).", "r²SCAN+rVV10 potentials and edges of a bulk crystal in our DFT code (6 atoms): 6 s on 16 vCPUs (AMD EPYC).", "HSE06 band edges of a bulk crystal in our DFT code (6 atoms): 16 s on 16 vCPUs (Intel Xeon).", "r²SCAN+rVV10 relaxation of a slab in our DFT code, 6 runs (40 to 112 atoms): 76 to 3,910 s each on 16 vCPUs (AMD EPYC, Intel Xeon).", "r²SCAN+rVV10 single point of a slab in our DFT code, 2 runs (112 atoms): 533 to 552 s each on 60 vCPUs (Intel Xeon).", "r²SCAN+rVV10 single point of a slab in our DFT code, 3 runs (40 to 72 atoms): 65 to 259 s each on 16 vCPUs (Intel Xeon)."]}